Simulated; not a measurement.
{"property": "local vibrational modes of a defect", "host": "fluorite CaF₂", "formula": "CaF2", "defect": "La on a site of Ca paired with O on a site of F", "symbol": "La_Ca–O_F", "charge": "0", "space_group_of_the_host": "Fm-3m", "series": ["Local modes of O on a site of F paired with another defect, in fluorite CaF₂", "Local modes of La_Ca–O_F in fluorite CaF₂, by charge", "Local modes of La_Ca–O_F(0) across hosts"], "method": "Every value is calculated by DFT, and not measured, in the plane-wave PAW program VASP 6.6.1, and is in the meta-GGA r²SCAN unless it's under another method's name. The cell has 72 sites, on the lattice of r²SCAN in our DFT code, with one mean-value k-point, a cutoff of 500 eV and the PAW files Ca_sv_GW, F_GW_new, La_GW and O_GW_new. Each run began with a rough one in PBEsol. The form and spin that it starts from were the lowest at this charge in HSE06, in a search of many sites, shapes and spins in our DFT code, on an earlier build, in which this charge is stable for some Fermi levels. That leaves out states whose carrier spreads into the host's bands. Such a search misses a lower form in about 4% of cases. r²SCAN relaxed that start, and moved the light atom (O#1) by ±0.02 Å along three axes. The other force constants began as the perfect supercell's in r²SCAN, with guessed springs for new bonds. Those that a local mode needs were then calculated, by further moves along it, until at least 95% of it lay along calculated moves. That analysis is by our own code. To compare methods, the screened hybrid HSE06 and the GGAs PBEsol and RPBE were each set to relax the defect in that cell, and to move it there along the highest of those modes, up to three (only the highest of a degenerate set), allowing for a small change in their shape. All keep that one lattice. Each method's own would change its values. There is no dispersion term, spin–orbit coupling, temperature or zero-point expansion of the lattice.", "lab_check": "For modes of heavier atoms, r²SCAN passed a check against 45 measured lines in semiconductors, with none in an oxide. It found no mode for one. Its harmonic values of the rest were 2.0% off on average and 9% at worst, and its changes between defects in one host were 8% off, with the right sign in 269 of the 270 that were over 3%. HSE06 was about 2% off, and PBEsol and RPBE 3 to 4% too low. Over both H and heavier atoms, 45 isotope shifts were 4.6% off. Most of the measured lines were read in abstracts, reviews and tables, and no mode in a gap of the host's bands was among them.", "known_error": "In 95 defects in oxides, nitrides and other crystals with wide gaps, a cell of about twice this size changed local modes by 0.5% on average and 2.6% at most, but for one that relaxed otherwise. A 2×2×2 k-mesh changed those of about 120 defects by 0.2% on average and 3% at most. Harder PAW files at 950 eV changed 115 defects' modes by 0.5% on average and 7% at most. Moving every atom changed three defects' by at most 0.2%. A mode near a band's edge can count as local in one cell and not in another, and one can be missed if it's weakly localised, above all in a gap, or if it lies mostly on a displaced neighbour. Under 1,000 cm⁻¹ HSE06's values, which come from its forces, are now and then rough. ", "definitions": "A local mode here lies outside the perfect crystal's phonon bands (over 1% above their top, or in a gap and 2.5% clear of them), and has at least 30% of its kinetic energy on the light atoms and their neighbours. The defect's other atoms may have modes of their own, which are given apart, and only where they were calculated and lie over 2% above the bands. The point group is that of the atoms within about 3 Å of the defect, to 0.05 Å. Modes that it makes degenerate are given as one, at their mean, since the cell's shape and its k-points can split them, and can lower the point group too. Wavenumbers are harmonic unless they're called anharmonic, and are for each element's commonest isotope. Whether a mode shows in infrared absorption or Raman scattering isn't calculated. A light atom's force constants and own wavenumbers are with every other atom held, along its three principal axes, and aren't lines of a spectrum. Its quartiles are those of the wavenumbers among which its kinetic energy along that axis is shared once all atoms move. Inside the host's bands these are rough, since they rest mostly on the perfect crystal's force constants, and are no sharp lines. A small v is a vacancy.", "structure_in_r²SCAN": {"shape": "One La lies on an 8-fold site of Ca, with 1 O at 2.18 Å and 7 F at 2.43 to 2.54 Å. One O lies on a 4-fold site of F, with 1 La at 2.18 Å, 3 Ca at 2.30 Å and 6 F at 2.81 to 2.84 Å. Those two atoms are 2.18 Å apart.", "point_group": "C3v", "atoms_Å": {"O#1": "0.000 0.000 0.000", "La#2": "-1.260 1.260 -1.257", "Ca#3": "1.352 -1.353 -1.278", "Ca#4": "1.354 1.277 1.352", "Ca#5": "-1.277 -1.355 1.352", "F#6": "2.807 -0.019 0.025", "F#7": "0.016 -2.811 0.026", "F#8": "0.015 -0.018 2.813", "F#9": "0.037 2.840 0.051", "F#10": "0.044 -0.047 -2.842", "F#11": "-2.842 -0.040 0.052"}, "largest_force_left_eV/Å": 0.004}, "electrons_in_r²SCAN": {"net_spin_μB": 0, "least_gap_within_one_spin_at_the_k_point_eV": 6.08, "energies_of_other_net_spins_above_it_unrelaxed_eV": {"2 μB": 6.53}}, "top_of_the_host's_phonon_bands_in_r²SCAN": "440 cm⁻¹, from the force constants of a perfect cell of 120 sites. Those lack the long-range field of the longest longitudinal optical waves, which may lie higher, or in a gap. Without that field a gap among the optical bands can also close, and a mode in it then isn't listed.", "local_modes": [{"r²SCAN_wavenumber_cm⁻¹": 550, "degeneracy": 1, "lies": "25% above the host's phonon bands", "motion": "It mainly stretches La#2–O#1.", "shares_of_its_kinetic_energy": {"O#1": 0.77, "La#2": 0.04}, "moves_for_a_longest_of_1": {"O#1": "0.58 -0.58 0.57", "La#2": "-0.04 0.04 -0.04", "F#6": "-0.09 -0.02 0.02", "F#7": "0.02 0.09 0.02", "F#8": "0.02 -0.02 -0.09", "F#9": "0.08 0.08 0.08", "F#10": "0.08 -0.08 -0.09", "F#11": "-0.08 -0.08 0.08"}, "changes_of_bonds_with_those_moves": {"O#1–La#2": 1.07, "O#1–Ca#4": -0.36, "O#1–Ca#3": -0.37, "O#1–Ca#5": -0.37, "O#1–F#6": -0.68, "O#1–F#7": -0.68, "O#1–F#8": -0.67, "O#1–F#9": 0.65, "O#1–F#11": 0.64, "O#1–F#10": 0.65}, "direction_of_O#1's_move": "0° from a ⟨111⟩ direction", "isotopes_in_r²SCAN": [{"change": "¹⁸O in place of ¹⁶O at O#1", "wavenumber_cm⁻¹": 526, "shift_cm⁻¹": -23.8}], "by_method_cm⁻¹": {"r²SCAN": 550, "HSE06": 554, "PBEsol": 536, "RPBE": 548}, "methods'_range_as_%_of_their_mean": 3.2}], "light_atoms_in_r²SCAN": [{"atom": "O#1", "neighbours_Å": {"La#2": 2.18, "Ca#4": 2.3, "Ca#3": 2.3, "Ca#5": 2.301, "F#6": 2.807, "F#7": 2.811, "F#8": 2.813, "F#9": 2.841, "F#11": 2.843, "F#10": 2.843}, "principal_axes": [{"axis": "-0.58 0.58 -0.57", "force_constant_eV/Å²": 14.9, "own_wavenumber_cm⁻¹": 503, "quartiles_cm⁻¹": [550, 550, 550]}, {"axis": "0.09 0.75 0.66", "force_constant_eV/Å²": 8.22, "own_wavenumber_cm⁻¹": 374, "quartiles_cm⁻¹": [310, 390, 440]}, {"axis": "0.81 0.33 -0.48", "force_constant_eV/Å²": 8.21, "own_wavenumber_cm⁻¹": 374, "quartiles_cm⁻¹": [300, 390, 440]}]}], "bonds_by_method_Å": {"O#1–La#2": {"r²SCAN": 2.18, "HSE06": 2.171, "PBEsol": 2.181, "RPBE": 2.176}}, "host_crystal": {"primitive_cell_Å": ["2.7193 -2.7193 0.0000", "-2.7193 0.0000 -2.7193", "2.7193 2.7193 0.0000"], "supercell_matrices": {"72 sites": [[-2, -3, 0], [-2, -3, -3], [2, -1, 1]]}}, "run_times": ["r²SCAN relaxation, force constants and local modes, in VASP, in the small cell (72 atoms): 2,025 s on 16 vCPUs (AMD EPYC).", "HSE06 relaxation and displacements, in VASP, in the small cell (72 atoms): 2,639 s on 32 vCPUs (Intel Xeon).", "PBEsol relaxation and displacements, in VASP, in the small cell (72 atoms): 499 s on 16 vCPUs (Intel Xeon).", "RPBE relaxation and displacements, in VASP, in the small cell (72 atoms): 676 s on 16 vCPUs (AMD EPYC).", "r²SCAN single point at another spin, in VASP, in the small cell (72 atoms): 204 s on 16 vCPUs (Intel Xeon)."]}